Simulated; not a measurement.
{"film": "amorphous In–Ga–Zn oxide (In:Ga:Zn = 1:1:4)", "defect": "an oxygen vacancy", "series": "Oxygen vacancies in amorphous In–Ga–Zn oxide (In:Ga:Zn = 1:1:4), from site to site", "method": "Plane-wave PAW DFT in our DFT code, at the one k-point (¼, ¼, ¼) and at the film's own fixed lattice. r²SCAN found the structures, with the middle of a smooth cutoff at 330 eV in the searches and then at 540 eV. HSE06, DD-PBE0 and HISS are single points at those structures, at 510 eV. DD-PBE0 has 1/ε∞ = 0.272 of exact exchange, by the film's calculated ε∞, and HISS is a double range-separated hybrid. An even number of electrons was relaxed without spin, and then tested for a lower magnetic state in r²SCAN, but in the hybrids only at saddles with a narrow gap. \"HSE06, relaxed\" is no single point, but has each structure converged again in HSE06. At each charge DFT relaxed starting structures about the site, and for a full shell that stayed there a learned potential proposed more. The lowest form at the site was taken, which needn't be the lowest in the cell. Where hops were searched, it then settled, step by step, into any lower minimum that it reaches with its electrons kept, either over less than 0.2 eV or, if that minimum is no hop away, by a way no higher than its lowest hop. Values are for the settled form unless they say otherwise. A vacancy lies at that O site of the perfect film which is left over when all O are matched to those by the least movement, so it can move while trapped electrons stay on some of the same metals. An ionised one often settles at another site, and its main level then includes that move. Annealing, which wasn't done, would let an ionised one find lower sites and the glass close up further about it, and so raise its levels. A hop moves an O or H by over 1.5 Å to another site, or changes what an H is bonded to. It keeps any trapped electrons at every minimum and saddle on its way, and in r²SCAN has a barrier back of at least 0.15 eV. Its barrier is r²SCAN's highest saddle over the start, with no zero-point energy or correction for images. Where it has several, those within 0.1 eV of that one were tested too, and some lower ones, as where its prefactor is large. Its rate adds the waiting time over any of them that lengthens the wait by a quarter or more in some method. An untested one may still be the slowest. A rate is along that one way, and counts no time in any minimum but the start. A hop's end may fall further. A single hop may be undone, so these aren't the activation energies of diffusion. Climbing-image nudged elastic bands (NEBs) ran towards the likeliest neighbouring minima. A saddle was sought at each hump, and any that converged was relaxed down both sides, until saddles, or NEBs with no hump, joined the two ends, or a few rounds had run. The lowest hops found are given, with each sort of end in turn. Rates are from harmonic transition-state theory with quantum modes and no thermal expansion, times Skodje and Truhlar's tunnelling factor for a parabolic barrier. A prefactor is one saddle's rate divided by exp(−barrier/kT), so it includes the zero-point energy, which the barrier leaves out. Every method's rate has r²SCAN's prefactor, in which any other mode within 15 cm⁻¹ of zero counts as 15. The modes are the whole cell's, at the lower cutoff. Structures and charges are r²SCAN's. In, Ga and Zn count as bonded to O within 2.65, 2.35 and 2.5 Å, and to H within 2.45, 2.2 and 2.25. A bond to O is broken or made if it passes that by 0.15 Å on both sides. Coordinates are in Å from the O, the vacant site, the H or the middle of two H.", "film's_making": "The film is modelled by 6 cubic, periodic and stoichiometric cells of 156 atoms, with no surface and no hydrogen of their own. A learned potential cooled each from a melt, at 10 K/ps from 1,900 to 700 K, at no pressure. 2 more of this film's cells were dropped for beginning to crystallise. r²SCAN relaxed the cells to zero pressure, though a cube keeps a shear stress of about 1 GPa, and aged them: it put a vacancy (neutral, and +2) or a proton at each O, or a hydride beside each metal atom, relaxed, undid that and relaxed again, and kept any form that was over 0.04 eV lower with no O–O or metal–metal bond. A wider search can still find lower ones. A sputtered or ALD film isn't made so, and its structure may differ.", "known_errors": "At 34 sites r²SCAN's search was repeated with twice the effort and another seed. Of their 50 lowest barriers, 37 stayed within 0.05 eV. The rest moved by a median of 24%, and three several-fold, mostly as the defect began in another form. At the full cutoff and with opposite finite differences, 12 hops' r²SCAN prefactors moved by 0.08 of a decade (root mean square; 20%), but the harmonic approximation itself wasn't tested. Converged again in cells eight times as large, in r²SCAN at the lower cutoff, 61 barriers moved by 0.10 eV (root mean square; 12% of their mean), and most where the defect rearranges the film widely. Nine more had saddles whose filled level lay over r²SCAN's conduction edge or within 0.3 eV of it, and at least four of those ionised. Even with their electrons kept at the defect, the nine fell by 25% on average (17% in HSE06 at those structures), and two by over 75%. At the same structures, 31 r²SCAN barriers differed in VASP by 0.05 eV (root mean square; 6%). Against the RPA at the same structures, 36 barriers of defects with H were on average 12% lower in r²SCAN, and 7 to 8% in HSE06 and DD-PBE0, while HISS's scattered by 12%. For 24 of bare vacancies, the root mean square difference was 5% in HSE06 and DD-PBE0, 10% in r²SCAN and 14% in HISS. ", "lab_check": "We found no measured barrier or rate that is known to be this defect's, so these values are unchecked. Models of films' anneals and transistors' drift that were built on like calculations have missed their tests against measurements.", "cell": {"atoms": "In12 Ga12 Zn48 O84", "side_Å": 12.55, "film's_density_g/cm³": 5.7}, "site": "cell 5, site 107 (InGaZn2), an O that was chosen at random, apart from its cell's others", "charges": [{"charge": "+2", "start": {"vacant_O_site_in_the_perfect_film": {"its_metals_(and_how_many_O_each_has)": "Ga at 1.84 Å (4 O), Zn at 1.99 Å (4 O), In at 2.18 Å (5 O), Zn at 2.25 Å (5 O)", "Bader_charge_e": -1.3, "electron's_potential_energy_over_the_mean_at_O_eV": -0.24}}, "search": "11 relaxations at neighbouring places, 47 NEBs and 48 saddles", "hops": [{"hop": "the vacancy moves", "saddles_on_the_way": 3, "at_the_highest": "a rearrangement on the way", "film's_change": {"furthest_move": "O by 2.38 Å", "move_over_0.5_Å": "12 O, 4 Zn and 2 In", "bonds_broken": "2 In–O, 1 Ga–O and 9 Zn–O", "bonds_made": "4 In–O and 8 Zn–O"}, "saddle": {"its_unstable_mode_moves_most": "O", "moving_O's_metals": "Ga at 1.82 Å (4 O), Zn at 1.93 Å (4 O), Zn at 1.97 Å (4 O)", "atoms_within_3.5_Å_of_the_moving_O_xyz": "O 0.00 0.00 0.00; Ga -1.11 0.99 -1.05; Zn -0.69 -1.56 0.89; Zn 1.79 0.04 0.84; O 1.26 -2.06 1.07; O -0.90 0.09 -2.63; O -0.32 2.61 -1.09; O 1.27 1.25 2.27; In 0.87 -1.03 -2.68; In -0.83 1.34 2.57; O -0.72 -0.94 2.83; O -2.80 1.40 -0.40; O -1.64 -3.02 0.16", "imaginary_wavenumber_cm⁻¹": 134}, "end": {"metals_about_the_emptied_site": "InZn3"}, "end_over_the_start_eV": {"r²SCAN": 0.15, "HSE06": 0.26, "DD-PBE0": 0.27, "HISS": 0.38}, "barrier_eV": {"r²SCAN": 0.64, "HSE06": 0.73, "DD-PBE0": 0.75, "HISS": 0.82, "HSE06, relaxed": 0.74}, "barrier's_range_across_methods": {"eV": 0.18, "percent_of_their_mean": 25}, "zero-point_change_eV": -0.02, "rates": {"100 °C": {"prefactor_THz": 3.5, "log10_of_the_rate_per_second": {"r²SCAN": 3.9, "HSE06": 2.7, "DD-PBE0": 2.4, "HISS": 1.4, "HSE06, relaxed": 2.6}, "range_in_decades": 2.4}, "250 °C": {"prefactor_THz": 3.2, "log10_of_the_rate_per_second": {"r²SCAN": 6.3, "HSE06": 5.5, "DD-PBE0": 5.3, "HISS": 4.6, "HSE06, relaxed": 5.4}, "range_in_decades": 1.7}, "400 °C": {"prefactor_THz": 3.1, "log10_of_the_rate_per_second": {"r²SCAN": 7.7, "HSE06": 7.0, "DD-PBE0": 6.9, "HISS": 6.3, "HSE06, relaxed": 7.0}, "range_in_decades": 1.4}}, "notes": ["At the end, relaxing in HSE06 led to another structure, with a move of 0.7 Å, so that has no value."]}, {"hop": "the vacancy moves", "saddles_on_the_way": 4, "film's_change": {"furthest_move": "O by 2.80 Å", "move_over_0.5_Å": "12 O, 1 Ga, 5 Zn and 1 In", "bonds_broken": "3 In–O, 2 Ga–O and 7 Zn–O", "bonds_made": "3 In–O, 1 Ga–O and 5 Zn–O"}, "saddle": {"its_unstable_mode_moves_most": "Ga", "moving_O's_metals": "Zn at 2.04 Å (4 O), In at 2.10 Å (5 O), Zn at 2.13 Å (5 O)", "atoms_within_3.5_Å_of_the_moving_O_xyz": "O 0.00 0.00 0.00; Zn 1.60 -0.71 1.05; In -1.06 -1.80 -0.19; Zn -0.38 1.36 -1.59; Ga -0.39 2.09 1.47; O 0.30 2.65 -0.14; O 0.75 -2.71 0.42; O -2.91 -0.76 0.10; O 2.74 0.84 0.91; O -2.16 1.79 1.36; O -1.49 -1.99 -2.27; O 0.38 0.34 -3.34; O -2.26 1.37 -2.11; O 1.42 -1.24 2.91; Zn -2.79 -0.42 -2.02", "imaginary_wavenumber_cm⁻¹": 128}, "end": {"metals_about_the_emptied_site": "InZn3"}, "end_over_the_start_eV": {"r²SCAN": -0.53, "HSE06": -0.57, "DD-PBE0": -0.57, "HISS": -0.7, "HSE06, relaxed": -0.54}, "barrier_eV": {"r²SCAN": 0.65, "HSE06": 0.74, "DD-PBE0": 0.78, "HISS": 0.93, "HSE06, relaxed": 0.76}, "barrier's_range_across_methods": {"eV": 0.28, "percent_of_their_mean": 36}, "zero-point_change_eV": -0.06, "rates": {"100 °C": {"prefactor_THz": 5.6, "log10_of_the_rate_per_second": {"r²SCAN": 3.9, "HSE06": 2.8, "DD-PBE0": 2.2, "HISS": 0.1, "HSE06, relaxed": 2.5}, "range_in_decades": 3.8}, "250 °C": {"prefactor_THz": 4.4, "log10_of_the_rate_per_second": {"r²SCAN": 6.4, "HSE06": 5.5, "DD-PBE0": 5.1, "HISS": 3.6, "HSE06, relaxed": 5.3}, "range_in_decades": 2.7}, "400 °C": {"prefactor_THz": 3.9, "log10_of_the_rate_per_second": {"r²SCAN": 7.7, "HSE06": 7.1, "DD-PBE0": 6.7, "HISS": 5.6, "HSE06, relaxed": 6.9}, "range_in_decades": 2.1}}}, {"hop": "the vacancy moves", "saddles_on_the_way": 3, "film's_change": {"furthest_move": "O by 2.60 Å", "move_over_0.5_Å": "6 O, 4 Zn and 1 In", "bonds_broken": "1 Ga–O and 7 Zn–O", "bonds_made": "2 In–O and 4 Zn–O"}, "saddle": {"its_unstable_mode_moves_most": "O", "moving_O's_metals": "Zn at 1.87 Å (3 O), Zn at 1.88 Å (4 O), In at 2.27 Å (5 O)", "atoms_within_3.5_Å_of_the_moving_O_xyz": "O 0.00 0.00 0.00; Zn 1.44 0.53 -1.07; Zn -1.22 0.59 1.30; In -0.49 -2.22 -0.06; O -1.66 -1.44 1.50; O -0.21 -1.75 -2.10; Zn 1.48 -1.47 2.20; In -1.86 -0.61 -2.35; O 1.39 -2.69 0.70; O 1.82 2.29 -1.62; O 2.84 -0.83 -1.61", "imaginary_wavenumber_cm⁻¹": 125}, "end": {"metals_about_the_emptied_site": "Zn4"}, "end_over_the_start_eV": {"r²SCAN": 0.53, "HSE06": 0.59, "DD-PBE0": 0.58, "HISS": 0.57, "HSE06, relaxed": 0.6}, "barrier_eV": {"r²SCAN": 0.81, "HSE06": 0.84, "DD-PBE0": 0.83, "HISS": 0.77, "HSE06, relaxed": 0.86}, "barrier's_range_across_methods": {"eV": 0.09, "percent_of_their_mean": 11}, "zero-point_change_eV": 0.04, "rates": {"100 °C": {"prefactor_THz": 0.19, "log10_of_the_rate_per_second": {"r²SCAN": 0.3, "HSE06": 0.0, "DD-PBE0": 0.1, "HISS": 0.9, "HSE06, relaxed": -0.3}, "range_in_decades": 1.3}, "250 °C": {"prefactor_THz": 0.23, "log10_of_the_rate_per_second": {"r²SCAN": 3.5, "HSE06": 3.3, "DD-PBE0": 3.4, "HISS": 4.0, "HSE06, relaxed": 3.1}, "range_in_decades": 0.9}, "400 °C": {"prefactor_THz": 0.25, "log10_of_the_rate_per_second": {"r²SCAN": 5.3, "HSE06": 5.1, "DD-PBE0": 5.2, "HISS": 5.7, "HSE06, relaxed": 5.0}, "range_in_decades": 0.7}}}]}, {"charge": "0", "start": {"vacant_O_site_in_the_perfect_film": {"its_metals_(and_how_many_O_each_has)": "Ga at 1.84 Å (4 O), Zn at 1.99 Å (4 O), In at 2.18 Å (5 O), Zn at 2.25 Å (5 O)", "Bader_charge_e": -1.3, "electron's_potential_energy_over_the_mean_at_O_eV": -0.24}, "trapped_electrons": {"of_the_highest_filled_level": "Ga with 3 O has 17% (and gains 0.73 e), Zn with 3 O has 12% (and gains 0.29 e), In with 4 O has 6% (and gains 0.22 e)", "closest_of_those_metals": "Ga–Zn at 2.57 Å, against 3.07 in the perfect film"}}, "search": "12 relaxations at neighbouring places, 17 NEBs and 15 saddles", "ionising": "It can give electrons to the conduction band. In r²SCAN the lowest such way found has its top 1.18 eV over the start. That is only an upper bound, and has no rate, since the band lies well over its true edge at this k-point. That way is lower than any hop that was found at this charge, so in r²SCAN it would probably ionise first.", "hops": [{"hop": "the vacancy moves", "saddles_on_the_way": 1, "film's_change": {"furthest_move": "O by 3.14 Å", "move_over_0.5_Å": "1 O", "bonds_broken": "1 Ga–O and 1 Zn–O", "bonds_made": "1 Ga–O and 2 Zn–O"}, "saddle": {"its_unstable_mode_moves_most": "O", "moving_O's_metals": "Ga at 1.89 Å (4 O), In at 2.04 Å (4 O), Ga at 2.26 Å (4 O)", "atoms_within_3.5_Å_of_the_moving_O_xyz": "O 0.00 0.00 0.00; Ga -1.58 0.92 0.46; In 0.64 -1.19 -1.52; Ga 1.12 1.97 0.12; O -0.69 2.48 0.13; Zn 1.78 0.11 2.00; O -1.70 0.25 2.16; Zn -0.96 -1.52 2.15; O 1.01 -1.80 2.19; O 2.56 -1.78 -0.87; O 0.92 -0.09 -3.20; O -0.91 -2.59 -1.90; O 1.49 2.64 -1.61", "imaginary_wavenumber_cm⁻¹": 193}, "end": {"trapped_electrons": {"of_the_highest_filled_level": "Ga with 3 O has 17% (and gains 0.72 e), Zn with 3 O has 12% (and gains 0.31 e)", "closest_of_those_metals": "Ga–Zn at 2.56 Å, against 3.30 in the perfect film"}, "metals_about_the_emptied_site": "InGaZn"}, "end_over_the_start_eV": {"r²SCAN": -0.47, "HSE06": -0.47, "DD-PBE0": -0.47, "HISS": -0.5, "HSE06, relaxed": -0.47}, "barrier_eV": {"r²SCAN": 1.33, "HSE06": 1.53, "DD-PBE0": 1.65, "HISS": 1.97, "HSE06, relaxed": 1.54}, "barrier's_range_across_methods": {"eV": 0.64, "percent_of_their_mean": 40}, "zero-point_change_eV": -0.05, "rates": {"100 °C": {"prefactor_THz": 27.0, "log10_of_the_rate_per_second": {"DD-PBE0": -8.8}}, "250 °C": {"prefactor_THz": 23.0, "log10_of_the_rate_per_second": {"DD-PBE0": -2.5}}, "400 °C": {"prefactor_THz": 21.0, "log10_of_the_rate_per_second": {"DD-PBE0": 1.0}}}, "notes": ["At the saddle, in r²SCAN, HSE06, HISS and relaxed HSE06, the highest filled level lies over the conduction edge or within 0.3 eV of it, so in a larger cell the band may take its electrons."]}]}], "note_on_the_runs": "A run of rough relaxations has up to four, with the time of all and the steps of the longest.", "run_times": ["rough r²SCAN relaxations of a search, in our DFT code, 6 runs (155 atoms): 203 to 452 s each on 8 vCPUs (AMD EPYC).", "rough r²SCAN bands, with their saddles and descents, in our DFT code, 64 runs (155 atoms): 99 to 1,499 s each on 8 vCPUs (AMD EPYC, Intel Xeon).", "r²SCAN saddle search and single point, in our DFT code, 5 runs (155 atoms): 273 to 413 s each on 8 vCPUs (AMD EPYC, Intel Xeon).", "single points in HSE06, DD-PBE0, HISS, with the search for lower states, in our DFT code, 8 runs (155 atoms): 37 to 167 s each on one H200.", "HSE06 saddle search and single point, in our DFT code, 4 runs (155 atoms): 28 to 37 s each on one H200.", "r²SCAN relaxation and single point, in our DFT code, 4 runs (155 atoms): 203 to 279 s each on 8 vCPUs (AMD EPYC).", "HSE06 relaxation and single point, in our DFT code, 4 runs (155 atoms): 21 to 24 s each on one H200.", "the whole cell's rough r²SCAN force constants, by finite differences, in our DFT code, 6 runs (155 atoms): 143 to 163 s each on one H200."]}